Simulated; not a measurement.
{"material": "P-6m2 WN(10-10) on Pna2₁ ZnCl₂(010)", "family": "metals on semiconductors and insulators", "design": {"substrate": "ZnCl2", "film": "WN", "fit": 1}, "method": "One abrupt interface between two stoichiometric slabs in vacuum, at 0 K, with the film strained to the substrate. Indices are on the axes of each space group's standard setting. Each crystal was relaxed beforehand in r²SCAN+rVV10 in VASP. The learned potential PET-MAD ranked its faces and endings, and with D3 chose the arrangement, and but for magnetic metals and some other magnets set the film's thinning and inner displacements and each slab's far face, which DFT holds as they are. r²SCAN+rVV10 in our DFT code (PAW, 480 eV, dipole correction) relaxed up to 6 Å on each side of the interface, and the same atoms of each slab alone, for up to three pairs of endings. The values are those of the pair with the highest work of separation less the cost of its two cuts, which is the potential's less what the bare slabs gain in DFT. Band edges are those of the unstrained bulk crystals in HSE06, plus any spin–orbit shift from r²SCAN in VASP, lined up by the atoms' potentials in each slab's middle, and followed to the interface along any field there.", "check_against_measurements": {"summary": "The barriers were compared with published measurements on 249 pairs, whatever face was measured and with a pair's two barriers related by its measured gap, and were 0.45 eV off for electrons and 0.53 for holes (root mean square), with the largest misses on wide gaps. Their differences between two substrates under one metal beat predicting none, though for electrons only narrowly without the gaps of over 5 eV, but those between two metals on one substrate didn't: they were 0.44 eV off against 0.38, though 70% of those measured at 0.2 eV or more had the right sign. The works were compared with those of 62 pairs, mostly from liquid drops on ceramics or glass and then raised by 28% (the median by which the solid metals' calculated surface energies exceed their liquids' measured surface tensions), and were 0.76 J/m² too high on average, most of all on nitrides, SiC and diamond, and their differences were worse than predicting none (1.04 against 0.54 J/m²). The dipole is unchecked. Where two metals' barriers were calculated to differ by 0.65 eV or more, the measured difference was typically a third of that, so a ranking of metals is the calculation's, and may not hold in real contacts. The 25 electron barriers that were calculated at 0.6 eV or less, with 1.5 eV or more for holes, were 0.5 eV too low on average. About a fifth of the library was added after this comparison: most of its magnets, ordered alloys and semimetals, every crystal of over 24 atoms, and those with Pr, Nd or a noble gas. Eleven electron barriers with those metals, seven of them Cr's, were then 0.77 eV off, or 0.43 without Cr on BN, which was 2.2 eV too low. Three more were stopped unfinished.", "properties": {"electron barrier": {"bar": "missed, with an error in a change of substrate of 0.63 eV, against a bar of 0.40 and 1.31 for predicting no change", "least_change_taken_as_resolved": "0.65 eV"}, "hole barrier": {"bar": "missed, with an error in a change of substrate of 0.80 eV, against a bar of 0.40 and 1.71 for predicting no change", "least_change_taken_as_resolved": "0.8 eV"}}, "failed": {"a barrier's change between two metals on one substrate": "an error of 0.44 eV, against a bar of 0.40 and 0.38 for predicting no change", "work of separation": "an error in a change of 1.04 J/m², against a bar of 0.45 and 0.54 for predicting no change"}}, "known_limit": "Against measurements of liquid metals on crystals with a gap, this method's works of separation did worse than predicting no change. They are those of ideal, clean faces, and can be many times the measured ones, above all on diamond, SiC and nitrides.", "warnings": ["Nothing tests how far the two crystals would react in time, or whether this interface could be grown. Other faces, endings or oxygen contents can give very different values."], "caution": "Some of these results are doubtful; see the notes after them.", "substrate": {"formula": "ZnCl2", "space_group": "Pna2_1", "lattice_lengths_A": [6.367, 7.531, 6.056], "face": "(010)", "cells_in_the_ending": 1, "outer_planes_before_relaxing": "ZnCl₂, ZnCl₂ at 1.9 Å", "on_the_relaxed_bare_face": "each element's outermost atom lies at a depth of 0.0 Å for Cl and 1.5 Å for Zn", "hse06_gap_eV": 5.57, "r2scan_rvv10_gap_without_spin_orbit_coupling_eV": 4.61, "spin_orbit_coupling_included": true, "bare_ionisation_energy_eV": 9.47, "bare_electron_affinity_eV": 3.9}, "film": {"formula": "WN", "space_group": "P-6m2", "lattice_lengths_A": [2.845, 2.845, 2.888], "face": "(10-10)", "cells_in_the_ending": 1, "outer_planes_before_relaxing": "N, W at 0.8 Å, N at 2.5 Å", "on_the_relaxed_bare_face": "each element's outermost atom lies at a depth of 0.0 Å for N and 0.7 Å for W", "note": "The lattice lengths are the unstrained crystal's, and the bare levels the strained film's.", "bare_work_function_eV": 5.09}, "fit": "9 cells of WN(10-10) on 2 of ZnCl₂(010), with [1-210] along [101], in 77.1 Å² and 150 atoms; the film is strained by +4.8% and −0.5% in the plane and −1.3% along its normal", "values": {"electron_barrier_eV": 2.45, "hole_barrier_eV": 3.12, "work_of_separation_J_per_m2": 0.63, "shortest_distance_across_A": 2.05, "interface_dipole_eV": -1.26}, "standard_errors": {}, "definitions": {"electron_barrier_eV": "The substrate's conduction edge less the Fermi level.", "hole_barrier_eV": "The Fermi level less the substrate's valence edge.", "work_of_separation_J_per_m2": "The energy to part the interface into two relaxed slabs, with the film still strained.", "shortest_distance_across_A": "The shortest distance between an atom of the substrate and one of the film.", "interface_dipole_eV": "How far joining raises the film's levels against the substrate's, from where a common vacuum level puts them."}, "search": ["the learned potential PET-MAD, with D3's dispersion, relaxed 32 placings of 2 pairs of endings, and has a work of separation of 0.32 J/m² for this one", "ZnCl₂ ends, before relaxing and in one cell of its face, in ZnCl₂, ZnCl₂ at 1.9 Å", "WN ends, before relaxing and in one cell of its face, in N, W at 0.8 Å, N at 2.5 Å"], "other_endings": ["in the same DFT with ZnCl₂ ending in another arrangement of the same planes, which ranks 0.14 J/m² behind: electron barrier 2.27 eV, hole barrier 3.30 eV, dipole −1.29 eV and work of separation 0.48 J/m², with a bare ionisation energy of 9.68 eV for ZnCl₂ and N–Zn nearest across (its joined cell's furthest atom, of Cl, moved 0.97 Å; less sure, for a rearranged bare slab)"], "bonding": "shortest distance across 2.05 Å (N–Zn, the film's atom first); contacts within 1.17 times their covalent radii and 0.7 Å of both atoms' shortest: N–Zn 1.3 per nm² at 2.05 Å, W–Cl 1.3 per nm² at 2.65 Å", "structure": {"cell_A": [[6.056, 6.367, 0.0], [-6.056, 6.367, 0.0], [0.0, 0.0, 44.8]], "symbols": "Zn Cl Cl Cl Cl Zn Zn Cl Cl Cl Cl Zn Zn Cl Cl Cl Cl Zn Zn Cl Cl Cl Cl Zn Zn Cl Cl Cl Cl Zn Zn Cl Cl Cl Cl Zn Zn Cl Cl Cl Cl Zn Zn Cl Cl Cl Cl Zn Zn Cl Cl Cl Cl Zn Zn Cl Cl Cl Cl Zn W N W N W N W N W N W N W N W N W N W N W N W N W N W N W N W N W N W N W N W N W N W N W N W N W N W N W N W N W N W N W N W N W N W N W N W N W N W N W N W N W N W N W N W N W N", "substrate_atoms": 60, "positions_from_the_learned_potential_A": [[2.58, 3.92, 7.99], [0.79, 3.21, 7.15], [3.71, 5.82, 7.68], [-2.23, 9.09, 9.46], [-5.29, 6.77, 9.54], [-3.01, 6.98, 9.53], [0.0, 12.2, 11.46], [3.79, 5.94, 11.42], [0.75, 3.69, 11.48], [-5.3, 6.88, 13.33], [-2.28, 9.09, 13.34], [-0.01, 9.01, 13.35], [3.02, 3.72, 15.23], [0.74, 3.65, 15.24], [3.78, 5.86, 15.25], [-2.27, 9.04, 17.1], [-5.31, 6.83, 17.1], [-3.04, 6.91, 17.12], [-0.01, 12.2, 19.0], [3.77, 5.9, 19.01], [0.75, 3.69, 19.02], [-5.32, 6.92, 20.87], [-2.22, 8.9, 20.94], [0.06, 9.0, 20.91], [2.96, 3.68, 22.68], [0.71, 3.86, 22.65], [3.93, 5.72, 22.49], [-2.79, 9.01, 24.68], [-5.69, 6.27, 24.77], [-3.54, 6.91, 25.25], [-3.48, 3.92, 7.99], [0.79, 9.58, 7.15], [-2.35, 5.82, 7.68], [-2.23, 2.72, 9.46], [0.76, 6.77, 9.54], [3.04, 6.98, 9.53], [0.0, 5.83, 11.46], [-2.27, 5.94, 11.42], [0.75, 10.05, 11.48], [0.75, 6.88, 13.33], [-2.28, 2.72, 13.34], [-0.01, 2.64, 13.35], [-3.04, 3.72, 15.23], [0.74, 10.02, 15.24], [-2.27, 5.86, 15.25], [-2.27, 2.67, 17.1], [0.74, 6.83, 17.1], [3.02, 6.91, 17.12], [-0.01, 5.83, 19.0], [-2.28, 5.9, 19.01], [0.75, 10.06, 19.02], [0.79, 6.86, 20.85], [-2.32, 2.89, 20.99], [-0.05, 2.67, 20.87], [-3.0, 3.72, 23.0], [0.81, 9.73, 22.95], [-2.39, 5.84, 23.58], [-1.78, 2.67, 24.61], [2.2, 6.39, 25.35], [4.21, 6.79, 24.48], [0.34, 8.69, 37.65], [-1.68, 8.69, 36.97], [-0.67, 7.64, 35.34], [-2.69, 7.62, 34.5], [0.34, 8.68, 32.89], [-1.68, 8.68, 32.08], [-0.66, 7.62, 30.46], [-2.69, 7.62, 29.69], [0.35, 8.68, 28.07], [-1.66, 8.68, 27.43], [-1.68, 10.81, 37.65], [2.36, 4.45, 36.97], [-2.69, 9.76, 35.34], [1.35, 3.38, 34.5], [-1.68, 10.8, 32.89], [2.36, 4.43, 32.08], [-2.68, 9.74, 30.46], [1.35, 3.37, 29.71], [-1.66, 10.8, 28.06], [2.37, 4.36, 27.42], [2.36, 6.57, 37.65], [0.34, 6.57, 36.97], [1.35, 5.51, 35.34], [-0.67, 5.5, 34.5], [2.36, 6.56, 32.89], [0.34, 6.56, 32.08], [1.36, 5.5, 30.43], [-0.67, 5.49, 29.71], [2.35, 6.55, 27.94], [0.28, 6.56, 27.41], [-1.68, 6.57, 37.65], [-3.7, 6.57, 36.97], [-2.69, 5.51, 35.34], [-4.7, 5.5, 34.5], [-1.68, 6.56, 32.89], [-3.69, 6.56, 32.08], [-2.69, 5.49, 30.45], [-4.71, 5.51, 29.66], [-1.65, 6.57, 28.07], [-3.65, 6.59, 27.27], [-3.7, 8.69, 37.65], [0.34, 2.32, 36.97], [-4.71, 7.64, 35.34], [-0.67, 1.25, 34.5], [-3.7, 8.68, 32.89], [0.34, 2.31, 32.08], [-4.71, 7.62, 30.44], [-0.66, 1.25, 29.68], [-3.68, 8.72, 28.07], [0.35, 2.32, 27.38], [0.34, 4.45, 37.65], [-1.68, 4.45, 36.97], [-0.67, 3.39, 35.34], [-2.69, 3.38, 34.5], [0.34, 4.44, 32.89], [-1.68, 4.43, 32.08], [-0.67, 3.37, 30.45], [-2.69, 3.38, 29.7], [0.33, 4.41, 28.06], [-1.67, 4.44, 27.39], [-3.7, 4.45, 37.65], [0.34, 10.81, 36.97], [1.35, 9.76, 35.34], [-0.67, 9.74, 34.5], [-3.7, 4.44, 32.89], [0.34, 10.8, 32.08], [1.35, 9.74, 30.46], [-0.66, 9.75, 29.72], [-3.7, 4.4, 28.05], [0.34, 10.78, 27.39], [-5.72, 6.57, 37.65], [4.38, 6.57, 36.97], [-0.67, 11.88, 35.34], [3.37, 5.5, 34.5], [-5.71, 6.56, 32.89], [4.38, 6.56, 32.08], [-0.67, 11.87, 30.44], [3.36, 5.54, 29.65], [-5.72, 6.56, 28.03], [4.43, 6.55, 27.37], [-1.68, 2.32, 37.65], [2.36, 8.69, 36.97], [3.37, 7.64, 35.34], [1.35, 7.62, 34.5], [-1.68, 2.31, 32.89], [2.36, 8.68, 32.08], [3.38, 7.62, 30.43], [1.37, 7.59, 29.67], [-1.67, 2.32, 28.05], [2.36, 8.73, 27.39]], "relaxed_positions_A": [[2.58, 3.92, 7.99], [0.79, 3.21, 7.15], [3.71, 5.82, 7.68], [-2.23, 9.09, 9.46], [-5.29, 6.77, 9.54], [-3.01, 6.98, 9.53], [0.0, 12.2, 11.46], [3.79, 5.94, 11.42], [0.75, 3.69, 11.48], [-5.3, 6.88, 13.33], [-2.28, 9.09, 13.34], [-0.01, 9.01, 13.35], [3.02, 3.72, 15.23], [0.74, 3.65, 15.24], [3.78, 5.86, 15.25], [-2.27, 9.04, 17.1], [-5.31, 6.83, 17.1], [-3.04, 6.91, 17.12], [-0.01, 12.2, 19.0], [3.77, 5.9, 19.01], [0.75, 3.69, 19.02], [-5.33, 6.93, 20.86], [-2.26, 8.93, 20.87], [0.02, 9.0, 20.9], [2.91, 3.71, 22.61], [0.66, 3.83, 22.66], [3.82, 5.77, 22.42], [-2.75, 9.03, 24.59], [-5.74, 6.31, 24.54], [-3.66, 6.99, 25.18], [-3.48, 3.92, 7.99], [0.79, 9.58, 7.15], [-2.35, 5.82, 7.68], [-2.23, 2.72, 9.46], [0.76, 6.77, 9.54], [3.04, 6.98, 9.53], [0.0, 5.83, 11.46], [-2.27, 5.94, 11.42], [0.75, 10.05, 11.48], [0.75, 6.88, 13.33], [-2.28, 2.72, 13.34], [-0.01, 2.64, 13.35], [-3.04, 3.72, 15.23], [0.74, 10.02, 15.24], [-2.27, 5.86, 15.25], [-2.27, 2.67, 17.1], [0.74, 6.83, 17.1], [3.02, 6.91, 17.12], [-0.01, 5.83, 19.0], [-2.28, 5.9, 19.01], [0.75, 10.06, 19.02], [0.77, 6.86, 20.85], [-2.35, 2.91, 20.96], [-0.09, 2.68, 20.86], [-3.05, 3.73, 22.97], [0.76, 9.74, 22.92], [-2.41, 5.83, 23.61], [-1.88, 2.66, 24.61], [2.09, 6.36, 25.33], [4.12, 6.77, 24.47], [0.46, 8.58, 37.69], [-1.56, 8.58, 37.01], [-0.55, 7.53, 35.38], [-2.57, 7.51, 34.54], [0.46, 8.57, 32.93], [-1.56, 8.57, 32.13], [-0.4, 7.92, 30.27], [-2.71, 7.8, 29.66], [0.67, 9.15, 28.0], [-1.73, 8.86, 27.38], [-1.56, 10.71, 37.69], [2.48, 4.34, 37.01], [-2.57, 9.65, 35.38], [1.47, 3.27, 34.54], [-1.56, 10.7, 32.93], [2.48, 4.33, 32.13], [-2.62, 9.73, 30.51], [1.39, 3.27, 29.73], [-1.7, 10.85, 28.02], [2.38, 4.36, 27.38], [2.48, 6.46, 37.69], [0.46, 6.46, 37.01], [1.47, 5.41, 35.38], [-0.55, 5.39, 34.54], [2.48, 6.45, 32.93], [0.46, 6.45, 32.13], [1.37, 5.32, 30.52], [-0.55, 5.04, 29.78], [2.32, 6.41, 27.96], [0.3, 6.24, 27.46], [-1.56, 6.46, 37.69], [-3.58, 6.46, 37.01], [-2.57, 5.41, 35.38], [-4.58, 5.39, 34.54], [-1.56, 6.45, 32.93], [-3.57, 6.45, 32.13], [-2.43, 5.81, 30.24], [-4.7, 5.68, 29.63], [-1.34, 7.03, 28.0], [-3.72, 6.71, 27.2], [-3.58, 8.58, 37.69], [0.46, 2.22, 37.01], [-4.59, 7.53, 35.38], [-0.55, 1.15, 34.54], [-3.58, 8.57, 32.93], [0.46, 2.2, 32.13], [-4.66, 7.6, 30.48], [-0.64, 1.16, 29.71], [-3.72, 8.75, 28.03], [0.35, 2.27, 27.33], [0.46, 4.34, 37.69], [-1.56, 4.34, 37.01], [-0.55, 3.28, 35.38], [-2.57, 3.27, 34.54], [0.46, 4.33, 32.93], [-1.56, 4.33, 32.13], [-0.66, 3.18, 30.54], [-2.58, 2.95, 29.77], [0.31, 4.27, 28.08], [-1.63, 4.16, 27.43], [-3.58, 4.34, 37.69], [0.46, 10.71, 37.01], [1.47, 9.65, 35.38], [-0.55, 9.64, 34.54], [-3.58, 4.33, 32.93], [0.46, 10.69, 32.13], [1.58, 10.06, 30.29], [-0.64, 9.92, 29.68], [-3.32, 4.85, 28.03], [0.26, 10.97, 27.33], [-5.6, 6.46, 37.69], [4.5, 6.46, 37.01], [-0.55, 11.77, 35.38], [3.49, 5.39, 34.54], [-5.59, 6.45, 32.93], [4.5, 6.45, 32.13], [-0.61, 11.87, 30.48], [3.41, 5.4, 29.71], [-5.73, 6.59, 27.99], [4.39, 6.53, 27.32], [-1.56, 2.22, 37.69], [2.48, 8.58, 37.01], [3.49, 7.53, 35.38], [1.47, 7.51, 34.54], [-1.56, 2.21, 32.93], [2.48, 8.57, 32.13], [3.37, 7.44, 30.51], [1.46, 7.17, 29.72], [-1.71, 2.17, 28.06], [2.37, 8.49, 27.44]], "largest_force_eV_per_A": 0.05}, "notes_on_the_results": {"warnings": ["The joined cell has rearranged, moving an atom of Cl in ZnCl₂ by 1.6 Å, and another search could end elsewhere.", "Alone, the slab of ZnCl₂ has rearranged, moving an atom of Cl by 3.2 Å. Its bare levels are that slab's, and the work is measured against it."]}, "run_times": ["structure search with the learned potential PET-MAD and D3 (150 atoms): 352 s on 16 vCPUs (AMD EPYC).", "r²SCAN+rVV10 potentials and edges of a bulk crystal in our DFT code (12 atoms): 7 s on 16 vCPUs (AMD EPYC).", "HSE06 band edges of a bulk crystal in our DFT code (12 atoms): 11 s on 16 vCPUs (AMD EPYC).", "r²SCAN+rVV10 relaxation of a slab in our DFT code, 7 runs (60 to 150 atoms): 63 to 2,302 s each on 16 vCPUs (Intel Xeon).", "r²SCAN+rVV10 single point of a slab in our DFT code, 5 runs (60 to 150 atoms): 78 to 260 s each on 16 vCPUs (AMD EPYC, Intel Xeon)."]}